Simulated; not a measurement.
{"material": "P6₃/mmc Pm(0001) on R-3m Sr₃V₂O₈(0001)", "family": "metals on semiconductors and insulators", "design": {"substrate": "Sr3V2O8", "film": "Pm", "fit": 1}, "method": "One abrupt interface between two stoichiometric slabs in vacuum, at 0 K, with the film strained to the substrate. Indices are on the axes of each space group's standard setting. Each crystal was relaxed beforehand in r²SCAN+rVV10 in VASP. The learned potential PET-MAD ranked its faces and endings, and with D3 chose the arrangement, and but for magnetic metals and some other magnets set the film's thinning and inner displacements and each slab's far face, which DFT holds as they are. r²SCAN+rVV10 in our DFT code (PAW, 480 eV, dipole correction) relaxed up to 6 Å on each side of the interface, and the same atoms of each slab alone, for up to three pairs of endings. The values are those of the pair with the highest work of separation less the cost of its two cuts, which is the potential's less what the bare slabs gain in DFT. Band edges are those of the unstrained bulk crystals in HSE06, plus any spin–orbit shift from r²SCAN in VASP, lined up by the atoms' potentials in each slab's middle, and followed to the interface along any field there.", "check_against_measurements": {"summary": "The barriers were compared with published measurements on 249 pairs, whatever face was measured and with a pair's two barriers related by its measured gap, and were 0.45 eV off for electrons and 0.53 for holes (root mean square), with the largest misses on wide gaps. Their differences between two substrates under one metal beat predicting none, though for electrons only narrowly without the gaps of over 5 eV, but those between two metals on one substrate didn't: they were 0.44 eV off against 0.38, though 70% of those measured at 0.2 eV or more had the right sign. The works were compared with those of 62 pairs, mostly from liquid drops on ceramics or glass and then raised by 28% (the median by which the solid metals' calculated surface energies exceed their liquids' measured surface tensions), and were 0.76 J/m² too high on average, most of all on nitrides, SiC and diamond, and their differences were worse than predicting none (1.04 against 0.54 J/m²). The dipole is unchecked. Where two metals' barriers were calculated to differ by 0.65 eV or more, the measured difference was typically a third of that, so a ranking of metals is the calculation's, and may not hold in real contacts. The 25 electron barriers that were calculated at 0.6 eV or less, with 1.5 eV or more for holes, were 0.5 eV too low on average. About a fifth of the library was added after this comparison: most of its magnets, ordered alloys and semimetals, every crystal of over 24 atoms, and those with Pr, Nd or a noble gas. Eleven electron barriers with those metals, seven of them Cr's, were then 0.77 eV off, or 0.43 without Cr on BN, which was 2.2 eV too low. Three more were stopped unfinished.", "properties": {"electron barrier": {"bar": "missed, with an error in a change of substrate of 0.63 eV, against a bar of 0.40 and 1.31 for predicting no change", "least_change_taken_as_resolved": "0.65 eV"}, "hole barrier": {"bar": "missed, with an error in a change of substrate of 0.80 eV, against a bar of 0.40 and 1.71 for predicting no change", "least_change_taken_as_resolved": "0.8 eV"}}, "failed": {"a barrier's change between two metals on one substrate": "an error of 0.44 eV, against a bar of 0.40 and 0.38 for predicting no change", "work of separation": "an error in a change of 1.04 J/m², against a bar of 0.45 and 0.54 for predicting no change"}}, "known_limit": "Against measurements of liquid metals on crystals with a gap, this method's works of separation did worse than predicting no change. They are those of ideal, clean faces, and can be many times the measured ones, above all on diamond, SiC and nitrides. Our DFT code often warns that a k-mesh, which is shifted off Γ, lacks the crystal's symmetry. For 107 bulk crystals with that warning, the HSE06 gaps were within 0.1 eV of VASP's. Its effect on the slabs is untested.", "warnings": ["The 4f electrons of Pm are held in the core, as for a trivalent atom, by pslibrary's PAW files with an added f projector that was set by agreement with VASP.", "Nothing tests how far the two crystals would react in time, or whether this interface could be grown. Other faces, endings or oxygen contents can give very different values."], "caution": "Some of these results are doubtful; see the notes after them.", "substrate": {"formula": "Sr3V2O8", "space_group": "R-3m", "lattice_lengths_A": [5.579, 5.579, 20.135], "face": "(0001)", "cells_in_the_ending": 1, "outer_planes_before_relaxing": "Sr, O₃ at 0.6 Å, V at 1.2 Å, SrO at 2.5 Å", "on_the_relaxed_bare_face": "each element's outermost atom lies at a depth of 0.0 Å for Sr, 0.2 Å for O and 1.0 Å for V", "hse06_gap_eV": 5.23, "r2scan_rvv10_gap_without_spin_orbit_coupling_eV": 4.06, "spin_orbit_coupling_included": true, "bare_ionisation_energy_eV": 5.37, "bare_electron_affinity_eV": 0.14}, "film": {"formula": "Pm", "space_group": "P6_3/mmc", "lattice_lengths_A": [3.66, 3.66, 11.747], "face": "(0001)", "cells_in_the_ending": 1, "outer_planes_before_relaxing": "Pm, Pm at 2.9 Å", "note": "The lattice lengths are the unstrained crystal's, and the bare levels the strained film's.", "bare_work_function_eV": 3.37}, "fit": "7 cells of Pm(0001) on 3 of Sr₃V₂O₈(0001), with [5-4-10] along [10-10], in 80.9 Å² and 145 atoms; the film is strained by −0.2% and −0.2% in the plane and +0.3% along its normal", "values": {"electron_barrier_eV": 0.55, "hole_barrier_eV": 4.68, "work_of_separation_J_per_m2": 1.06, "shortest_distance_across_A": 2.36, "interface_dipole_eV": 2.68}, "standard_errors": {"electron_barrier_eV": 0.2, "hole_barrier_eV": 0.2, "interface_dipole_eV": 0.2}, "definitions": {"electron_barrier_eV": "The substrate's conduction edge less the Fermi level.", "hole_barrier_eV": "The Fermi level less the substrate's valence edge.", "work_of_separation_J_per_m2": "The energy to part the interface into two relaxed slabs, with the film still strained.", "shortest_distance_across_A": "The shortest distance between an atom of the substrate and one of the film.", "interface_dipole_eV": "How far joining raises the film's levels against the substrate's, from where a common vacuum level puts them.", "standard_errors": "Rough allowances for tied endings, a field in a slab, charge in r²SCAN's bands or a semimetal's gap on the k-mesh. They aren't statistical, and leave out the method's own error."}, "search": ["the learned potential PET-MAD, with D3's dispersion, relaxed 32 placings, and has a work of separation of 1.19 J/m² for this one", "Sr₃V₂O₈ ends, before relaxing and in one cell of its face, in Sr, O₃ at 0.6 Å, V at 1.2 Å, SrO at 2.5 Å", "Pm ends, before relaxing and in one cell of its face, in Pm, Pm at 2.9 Å", "the potential has no spin, and was given La in place of Pm"], "other_endings": [], "bonding": "shortest distance across 2.36 Å (Pm–O, the film's atom first); contacts within 1.17 times their covalent radii and 0.7 Å of both atoms' shortest: Pm–O 13.6 per nm² at 2.36–3.07 Å, Pm–V 1.2 per nm² at 3.16 Å, Pm–Sr 2.5 per nm² at 3.45–3.72 Å", "structure": {"cell_A": [[0.0, 9.663, 0.0], [-8.368, -4.831, 0.0], [0.0, 0.0, 43.2]], "symbols": "Sr O O O V O Sr O V O O O Sr Sr O O O V O Sr O V O O O Sr Sr O O O V O Sr O V O O O Sr Sr O O O V O Sr O V O O O Sr Sr O O O V O Sr O V O O O Sr Sr O O O V O Sr O V O O O Sr Sr O O O V O Sr O V O O O Sr Sr O O O V O Sr O V O O O Sr Sr O O O V O Sr O V O O O Sr Pm Pm Pm Pm Pm Pm Pm Pm Pm Pm Pm Pm Pm Pm Pm Pm Pm Pm Pm Pm Pm Pm Pm Pm Pm Pm Pm Pm", "substrate_atoms": 117, "positions_from_the_learned_potential_A": [[-5.68, 0.01, 6.65], [-6.92, 2.18, 7.08], [-4.07, 2.73, 7.28], [-5.95, 4.95, 6.89], [-2.84, 1.61, 7.66], [-2.6, 4.67, 8.93], [-5.74, 3.41, 9.06], [-2.69, 1.29, 9.33], [-2.8, 4.83, 10.6], [-4.18, 3.99, 11.14], [-7.0, 4.08, 11.27], [-5.65, 1.63, 11.1], [-2.79, 1.61, 11.74], [-5.58, 3.22, 13.16], [-4.18, 0.81, 13.76], [-1.4, 0.81, 13.76], [-2.79, 3.22, 13.76], [-2.79, 4.83, 14.35], [-5.58, 3.22, 15.57], [-2.79, 1.61, 15.81], [-2.79, 4.83, 16.05], [-5.58, 3.22, 17.27], [-1.4, 2.42, 17.86], [-4.18, 2.42, 17.86], [-2.79, 0.0, 17.86], [-2.79, 4.83, 18.46], [-2.79, 1.61, 19.88], [-4.23, 3.98, 20.36], [-7.0, 4.03, 20.5], [-5.6, 1.58, 20.6], [-5.6, 3.23, 21.03], [-2.74, 1.86, 22.43], [-5.72, -0.2, 22.46], [-5.38, 3.54, 22.71], [-2.94, 1.51, 24.09], [-4.49, 0.79, 24.47], [-1.58, 0.61, 24.65], [-2.87, 3.03, 24.93], [-5.72, 3.18, 24.96], [-0.1, 0.01, 6.65], [-1.34, 2.18, 7.08], [-6.86, -2.1, 7.28], [-0.37, 4.95, 6.89], [-5.63, -3.23, 7.66], [-5.39, -0.16, 8.93], [-0.16, 3.41, 9.06], [-5.48, 6.12, 9.33], [-5.58, 0.0, 10.6], [-6.97, -0.84, 11.14], [-1.42, 4.08, 11.27], [-0.07, 1.63, 11.1], [-5.58, -3.22, 11.74], [-8.37, -1.61, 13.16], [-6.97, -4.03, 13.76], [-4.18, 5.64, 13.76], [-5.58, -1.61, 13.76], [-5.58, -0.0, 14.35], [-0.0, 3.22, 15.57], [-5.58, -3.22, 15.81], [-5.58, -0.0, 16.05], [-0.0, 3.22, 17.27], [-4.18, -2.42, 17.86], [-6.97, -2.42, 17.86], [-5.58, 4.83, 17.86], [-5.58, -0.0, 18.46], [-5.58, -3.22, 19.88], [-7.01, -0.88, 20.38], [-1.41, 4.03, 20.6], [-0.07, 1.57, 20.65], [-8.36, -1.61, 21.09], [-5.33, -2.93, 22.46], [-0.2, 9.45, 22.5], [-8.05, -1.4, 22.77], [-5.72, -3.29, 24.09], [-7.19, 5.51, 24.49], [-4.44, 5.51, 24.91], [-5.71, -1.83, 25.08], [-0.17, 3.21, 25.02], [-2.89, 4.84, 6.65], [-4.13, 7.01, 7.08], [-1.28, 7.56, 7.28], [-3.16, 0.12, 6.89], [-0.05, 6.44, 7.66], [-8.18, 4.67, 8.93], [-2.95, -1.42, 9.06], [-8.27, 1.29, 9.33], [-0.01, 0.0, 10.6], [-1.39, 8.82, 11.14], [-4.21, -0.75, 11.27], [-2.86, 6.47, 11.1], [-0.0, 6.44, 11.74], [-2.79, -1.61, 13.16], [-1.39, 5.64, 13.76], [-6.97, 0.81, 13.76], [-0.0, 8.05, 13.76], [-0.0, -0.0, 14.35], [-2.79, -1.61, 15.57], [0.0, 6.44, 15.81], [-0.0, -0.0, 16.05], [-2.79, -1.61, 17.27], [-6.97, 2.42, 17.86], [-1.39, 7.25, 17.86], [-8.37, 0.0, 17.86], [-0.0, -0.0, 18.46], [-8.37, 1.61, 19.88], [-1.42, 8.78, 20.38], [-4.2, -0.82, 20.5], [-2.82, 6.39, 20.63], [-2.8, 8.05, 21.04], [-7.92, 1.89, 22.47], [-3.06, 4.6, 22.51], [-2.59, -1.33, 22.71], [-0.07, 6.35, 24.06], [-1.57, 5.56, 24.26], [-7.3, 0.64, 25.12], [-0.22, 7.81, 25.06], [-2.86, 7.75, 24.93], [-2.7, 7.4, 36.55], [-3.11, -0.2, 33.69], [-0.76, 8.53, 30.57], [-2.94, -0.16, 28.67], [-7.48, 3.26, 36.55], [-7.89, -4.34, 33.69], [-5.95, 4.99, 30.83], [-0.16, 0.05, 26.6], [-0.31, 4.64, 36.55], [-0.72, 6.7, 33.69], [-7.11, 0.98, 30.6], [-0.39, 6.31, 27.32], [-3.89, 3.95, 36.55], [-4.3, 6.01, 33.69], [-2.48, 5.34, 30.29], [-5.0, 6.29, 27.32], [-5.09, 0.5, 36.55], [-5.5, 2.56, 33.69], [-3.32, 1.93, 30.84], [-5.89, 2.97, 28.66], [-6.28, -2.95, 36.55], [-6.69, -0.89, 33.69], [-4.73, -1.64, 30.67], [-5.59, -0.02, 26.68], [-1.5, 1.19, 36.55], [-1.91, 3.25, 33.69], [-8.32, -2.24, 29.41], [-2.89, 3.25, 27.39]], "relaxed_positions_A": [[-5.68, 0.01, 6.65], [-6.92, 2.18, 7.08], [-4.07, 2.73, 7.28], [-5.95, 4.95, 6.89], [-2.84, 1.61, 7.66], [-2.6, 4.67, 8.93], [-5.74, 3.41, 9.06], [-2.69, 1.29, 9.33], [-2.8, 4.83, 10.6], [-4.18, 3.99, 11.14], [-7.0, 4.08, 11.27], [-5.65, 1.63, 11.1], [-2.79, 1.61, 11.74], [-5.58, 3.22, 13.16], [-4.18, 0.81, 13.76], [-1.4, 0.81, 13.76], [-2.79, 3.22, 13.76], [-2.79, 4.83, 14.35], [-5.58, 3.22, 15.57], [-2.79, 1.61, 15.81], [-2.79, 4.83, 16.05], [-5.58, 3.22, 17.27], [-1.4, 2.42, 17.86], [-4.18, 2.42, 17.86], [-2.79, 0.0, 17.86], [-2.79, 4.83, 18.46], [-2.79, 1.61, 19.88], [-4.22, 3.96, 20.32], [-6.98, 4.06, 20.45], [-5.62, 1.57, 20.56], [-5.6, 3.23, 21.01], [-2.73, 1.92, 22.37], [-5.72, -0.24, 22.45], [-5.37, 3.54, 22.68], [-2.94, 1.51, 24.02], [-4.45, 0.74, 24.44], [-1.56, 0.63, 24.61], [-2.9, 3.0, 24.94], [-5.8, 3.09, 24.91], [-0.1, 0.01, 6.65], [-1.34, 2.18, 7.08], [-6.86, -2.1, 7.28], [-0.37, 4.95, 6.89], [-5.63, -3.23, 7.66], [-5.39, -0.16, 8.93], [-0.16, 3.41, 9.06], [-5.48, 6.12, 9.33], [-5.58, 0.0, 10.6], [-6.97, -0.84, 11.14], [-1.42, 4.08, 11.27], [-0.07, 1.63, 11.1], [-5.58, -3.22, 11.74], [-8.37, -1.61, 13.16], [-6.97, -4.03, 13.76], [-4.18, 5.64, 13.76], [-5.58, -1.61, 13.76], [-5.58, 0.0, 14.35], [0.0, 3.22, 15.57], [-5.58, -3.22, 15.81], [-5.58, 0.0, 16.05], [0.0, 3.22, 17.27], [-4.18, -2.42, 17.86], [-6.97, -2.42, 17.86], [-5.58, 4.83, 17.86], [-5.58, 0.0, 18.46], [-5.58, -3.22, 19.88], [-6.99, -0.9, 20.32], [-1.41, 4.06, 20.49], [-0.1, 1.57, 20.59], [-8.38, -1.6, 21.02], [-5.29, -3.04, 22.37], [-0.2, 9.44, 22.48], [-8.11, -1.32, 22.68], [-5.74, -3.27, 24.01], [-7.22, 5.54, 24.43], [-4.5, 5.62, 24.96], [-5.84, -1.71, 24.76], [-0.15, 3.18, 24.92], [-2.89, 4.84, 6.65], [-4.13, 7.01, 7.08], [-1.28, 7.56, 7.28], [-3.16, 0.12, 6.89], [-0.05, 6.44, 7.66], [-8.18, 4.67, 8.93], [-2.95, -1.42, 9.06], [-8.27, 1.29, 9.33], [-0.01, 0.0, 10.6], [-1.39, 8.82, 11.14], [-4.21, -0.75, 11.27], [-2.86, 6.47, 11.1], [0.0, 6.44, 11.74], [-2.79, -1.61, 13.16], [-1.39, 5.64, 13.76], [-6.97, 0.81, 13.76], [0.0, 8.05, 13.76], [0.0, 0.0, 14.35], [-2.79, -1.61, 15.57], [0.0, 6.44, 15.81], [0.0, 0.0, 16.05], [-2.79, -1.61, 17.27], [-6.97, 2.42, 17.86], [-1.39, 7.25, 17.86], [-8.37, 0.0, 17.86], [0.0, 0.0, 18.46], [-8.37, 1.61, 19.88], [-1.4, 8.77, 20.31], [-4.2, -0.81, 20.44], [-2.82, 6.39, 20.57], [-2.8, 8.05, 20.98], [-7.96, 1.94, 22.38], [-3.06, 4.61, 22.51], [-2.6, -1.31, 22.65], [-0.11, 6.34, 23.97], [-1.61, 5.55, 24.31], [-7.33, 0.7, 25.14], [-0.19, 7.79, 25.06], [-2.89, 7.77, 24.87], [-2.27, 7.29, 36.33], [-2.67, -0.31, 33.47], [-0.59, 8.55, 30.54], [-2.92, -0.84, 28.44], [-7.05, 3.15, 36.33], [-7.46, -4.45, 33.47], [-5.58, 4.57, 30.85], [-0.15, 0.01, 26.5], [0.13, 4.53, 36.33], [-0.28, 6.59, 33.47], [-6.74, 0.76, 30.42], [-0.47, 6.18, 27.1], [-3.46, 3.84, 36.33], [-3.87, 5.9, 33.47], [-2.13, 5.26, 30.19], [-4.86, 5.98, 27.37], [-4.66, 0.39, 36.33], [-5.07, 2.45, 33.47], [-3.23, 1.76, 30.6], [-6.13, 2.95, 28.34], [-5.85, -3.06, 36.33], [-6.26, -1.0, 33.47], [-4.56, -1.94, 30.78], [-5.64, -0.1, 26.58], [-1.07, 1.08, 36.33], [-1.48, 3.14, 33.47], [-8.07, -2.46, 29.56], [-2.86, 2.91, 27.31]], "largest_force_eV_per_A": 0.058}, "notes_on_the_results": {"warnings": ["The Fermi level has reached r²SCAN's own conduction band, whose carriers hold it back, so the barriers are less sure. The edges are read just behind the relaxed atoms.", "The joined cell has rearranged, moving an atom of Pm in Pm by 1.6 Å, and another search could end elsewhere.", "In the joined cell, through much of the slab of Pm, some distances between neighbours have changed by about 0.4 Å beyond any strain, so it may no longer have the structure that is named."]}, "run_times": ["structure search with the learned potential PET-MAD and D3 (145 atoms): 449 s on 16 vCPUs (AMD EPYC).", "r²SCAN+rVV10 potentials and edges of a bulk crystal in our DFT code (13 atoms): 11 s on 16 vCPUs (AMD EPYC).", "HSE06 band edges of a bulk crystal in our DFT code (13 atoms): 22 s on 16 vCPUs (AMD EPYC).", "r²SCAN+rVV10 relaxation of a slab in our DFT code, 2 runs (28 to 145 atoms): 51 to 2,369 s each on 16 vCPUs (AMD EPYC).", "r²SCAN+rVV10 relaxation of a slab in our DFT code, 2 runs (117 to 145 atoms): 133 to 500 s each on 16 vCPUs (AMD EPYC).", "r²SCAN+rVV10 single point of a slab in our DFT code, 3 runs (28 to 145 atoms): 23 to 505 s each on 16 vCPUs (AMD EPYC)."]}